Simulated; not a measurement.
{"series": "Thermal ALD on tetragonal MoSi₂(110) with SiH2I2", "what_changes": "the metal's precursor", "about": "These values are gathered from the members' own records, and the series may have further members that aren't given here. A pair of members is compared in the methods that have both. The methods disagree on it if two put it in opposite orders, each by more than any stated margin, and it's otherwise too close to tell if one is within that margin. Signs are counted likewise. A percentage is null where the mean size is within the margin. Agreement between methods doesn't show that they're right.", "quantities": [{"quantity": "the lowest temperature at which the film grows, limited or not, in K", "methods_and_checks": ["Our own mean-field simulations of thermal ALD on one face of the film, every 25 °C from 50 to 650 °C, with rate constants from plane-wave DFT: rev-vdW-DF2's structures and vibrations, and each functional's single points. The model has only the film's own surface and buries free carbon only where a quantity says so, so it can miss the decomposition that ends a real window. It assumes that by-products never return, so that an uphill cycle can run, that a dose of Si or B limits itself, and that just one layer of a compound film can react in a cycle, and mixes freely. It also assumes that H and a co-reactant's own species don't crowd the precursor's, though in DFT's layers they do. Many windows rest on that, so a note gives rev-vdW-DF2's value with shared crowding where it differs. Each cycle has its own list of steps, whose choice can change a carbon-bearing precursor's growth hundreds of times, and decide whether there is any. A full layer can jam, since a step's products need their whole size in it, which can give a false lack of growth. Growth counts as the film's where it's near its composition, the precursor doesn't go on depositing with its residues, and no one foreign solid stays favoured, with over one atom a nm² of its foreign elements on the face, through all the doses (in unlimited growth, the precursor's) of the last cycle, or of most of the last ones where they swing. One usually is after some dose, so a real film may be impure. Growth doesn't count as self-limited where a longer dose of the precursor, or of a co-reactant with Al or Zn, was found to raise the deposit steeply, to several layers. All four functionals put every checked deposition from a halide, a carbonyl or RuO4 too far uphill, by about half of its enthalpy's mean size, so a lack of growth, or etching, may be false even where they agree. This model missed our pass mark against published processes (70% of each outcome right, and temperatures within 50 K, better than guessing their median and 75% in order). So did an earlier version, whose cases guided its changes. It ran at its own doses, on flat faces, and is fitted to no case, but wasn't built blind to any. Growth counted, self-limited or not, at any temperature that the paper tried, unless one foreign solid stayed favoured. The figures are rev-vdW-DF2's. Its new cases are too few for a pass. Of 6 processes that grew the metal, it grew it in 3, but all of those are just old cases with one more dose. In 6 that grew an oxide or a nitride, it grew no metal, but nothing else either. For 7 precursors, its temperatures of decomposition were a mean 219 K from the published ones (42% of the absolute temperature; +162 K with its sign), or 120 K (23%; +40 K) if their carbon can become graphite, against 85 K for guessing their median. Many of the published ones are only upper bounds, and one is disputed. On the old cases, which are no test of the changes, it grew the metal in 19 of the 24 that did (RPBE in 4, and rev-vdW-DF2 in 2 if every adsorbate crowds every other), and wrongly in 3 of the 11 that didn't. It was off by 78 K (16%; +58 K) in 18 lowest reported temperatures of growth, against 47 K for guessing, and by 267 K (50%; +255 K) in 8 of decomposition, or 126 K (24%; +37 K) with graphite, against 86 K. Temperatures outside 50 to 650 °C count as those ends, and without graphite 9 of the 15 precursors didn't decompose below 650 °C. Most of the processes that grew the metal burn the ligands of Ru, Rh or Ir, and none confirms the model's growth from a chloride, or of a silicide or an aluminide. The model also missed our pass mark on published processes for Co, Cu, Ni, Pt, W and four nitrides, with no silicide or aluminide among them. They were listed beforehand, but the model was then changed after runs on closely related cycles, and a few weren't calculated. In rev-vdW-DF2 it grew the metal in 13 of 15 that did (7 if every adsorbate crowds every other, and 4 in RPBE), though two of those were only a Cu precursor's own decomposition. The count stayed at 13 until more of nitrogen's steps were added, which made it 14, but that came after these results had been seen, so the gain is no test. It grew the metal in just 2 of 12 more that had been set aside as poorer tests. It grew a conducting nitride in 2 of 10 that did, and only from 450 °C. Of 28 that gave an oxide, another nitride or nothing, it wrongly grew the conductor in 11 (4 with that crowding), and nothing in 14. With O₂ or O₃ as the only co-reactant, all 12 processes of Co, Cu, Ni and W really gave oxides, but it gave the metal in 7. It was off by a mean 122 K (23% of the absolute temperature; +89 K with its sign) in 11 lowest reported temperatures of growth, most of all on the nitrides, against 79 K for guessing their median. In 11 temperatures of decomposition, many only bounds and none on Cu or Ni, it was off by 264 K (51%; +264 K), or 135 K (26%; +84 K) with graphite, against 66 K. Those figures count as 650 °C the 2 that didn't grow below that, and the 7 that didn't decompose (1 with graphite)."], "members": [{"member": "Mo((CH3)3CN)2(N(CH3)2)2", "note": "None up to 923 K in rev-vdW-DF2, r²SCAN+rVV10, optB88-vdW and RPBE. The cycles already deposit from 848 K in optB88-vdW (solid C), and only the favouring of that solid keeps this from counting. How much of it would form wasn't calculated. Any metal from the precursor by itself grows at this compound face's rates, though it would soon cover the face, so such growth may be false. The precursor's carbon has no sink in the model's main runs, so any that stays shuts the face, and limits the growth by assumption. A lack of deposition by the precursor alone, or a window's upper end, is therefore no sign that it's stable. In the other limit, if its carbon can also become graphite with no barrier, which may be too easy, the precursor alone first goes on depositing at 400 °C in rev-vdW-DF2. Near or below the simulated amounts of N*, DFT's layers rebuild the face or react, so their saturation is unsure, and a real face may go on reacting."}, {"member": "Mo(C6H6)2", "note": "None up to 923 K in rev-vdW-DF2, r²SCAN+rVV10, optB88-vdW and RPBE. The precursor's carbon has no sink in the model's main runs, so any that stays shuts the face, and limits the growth by assumption. A lack of deposition by the precursor alone, or a window's upper end, is therefore no sign that it's stable. In the other limit, if its carbon can also become graphite with no barrier, which may be too easy, the precursor alone first goes on depositing at 475 °C in rev-vdW-DF2."}, {"member": "Mo(CO)6", "note": "None up to 923 K in rev-vdW-DF2, r²SCAN+rVV10, optB88-vdW and RPBE. The cycles already deposit from 498 K in rev-vdW-DF2 (solid C), 523 K in r²SCAN+rVV10 (solid C) and 498 K in optB88-vdW (solid C), and only the favouring of that solid keeps this from counting. How much of it would form wasn't calculated. Any metal from the precursor by itself grows at this compound face's rates, though it would soon cover the face, so such growth may be false. The precursor's carbon has no sink in the model's main runs, so any that stays shuts the face, and limits the growth by assumption. A lack of deposition by the precursor alone, or a window's upper end, is therefore no sign that it's stable. In the other limit, if its carbon can also become graphite with no barrier, which may be too easy, the precursor alone first goes on depositing at 225 °C in rev-vdW-DF2. Growth counts as self-limited at 400 °C in r²SCAN+rVV10, though it's unlimited at a lower temperature. Only thresholds tell the two apart, so it may still rise in step with the dose. In rev-vdW-DF2 at 375 to 400 °C a dose converts or removes nearly all of the main solid in the one layer within reach, so with a deeper reach it might go on."}, {"member": "Mo(N(CH3)2)4", "note": "None up to 923 K in rev-vdW-DF2, r²SCAN+rVV10, optB88-vdW and RPBE. The cycles already deposit from 498 K in rev-vdW-DF2 (solid C), 523 K in r²SCAN+rVV10 (solid C) and 473 K in optB88-vdW (solid C), and only the favouring of that solid keeps this from counting. How much of it would form wasn't calculated. Any metal from the precursor by itself grows at this compound face's rates, though it would soon cover the face, so such growth may be false. The precursor's carbon has no sink in the model's main runs, so any that stays shuts the face, and limits the growth by assumption. A lack of deposition by the precursor alone, or a window's upper end, is therefore no sign that it's stable. In the other limit, if its carbon can also become graphite with no barrier, which may be too easy, the precursor alone first goes on depositing at 225 °C in rev-vdW-DF2. Only thresholds tell the two apart, so it may still rise in step with the dose."}, {"member": "Mo(PF3)6", "note": "None up to 923 K in rev-vdW-DF2, r²SCAN+rVV10, optB88-vdW and RPBE."}, {"member": "MoBr4", "note": "With shared crowding, 648 K. Any metal from the precursor by itself grows at this compound face's rates, though it would soon cover the face, so such growth may be false. That rate is an upper bound, and the pressure can be several powers of ten off, so any etching, onset or end of growth there is unsure.", "rev-vdW-DF2": 523.0, "r²SCAN+rVV10": 573.0, "optB88-vdW": 498.0, "RPBE": 448.0}, {"member": "MoCl4", "note": "With shared crowding, 523 K. That rate is an upper bound, and the pressure can be several powers of ten off, so any etching, onset or end of growth there is unsure.", "rev-vdW-DF2": 448.0, "r²SCAN+rVV10": 548.0, "optB88-vdW": 423.0, "RPBE": 423.0}, {"member": "MoCl5", "note": "None up to 923 K in RPBE. With shared crowding, 523 K. At 375 °C rev-vdW-DF2 favours solid MoCl2 after MoCl5, by 0.45 eV an atom. The model keeps such atoms on top, for another dose to remove, so a real film may be less pure, or that solid. MoCl4 leaves as fast as its vapour pressure in the model allows at 50 to 75 °C in optB88-vdW. That rate is an upper bound, and the pressure can be several powers of ten off, so any etching, onset or end of growth there is unsure. Up to 400 °C the film is etched as MoCl4 in only some functionals (375 to 400 °C in RPBE), so that may be their error.", "rev-vdW-DF2": 623.0, "r²SCAN+rVV10": 748.0, "optB88-vdW": 598.0}, {"member": "MoF5", "note": "With shared crowding, 423 K. Any metal from the precursor by itself grows at this compound face's rates, though it would soon cover the face, so such growth may be false. That rate is an upper bound, and the pressure can be several powers of ten off, so any etching, onset or end of growth there is unsure.", "rev-vdW-DF2": 348.0, "r²SCAN+rVV10": 423.0, "optB88-vdW": 373.0, "RPBE": 423.0}, {"member": "MoF6", "note": "With shared crowding, 373 K. The model keeps such atoms on top, for another dose to remove, so a real film may be less pure, or that solid. That rate is an upper bound, and the pressure can be several powers of ten off, so any etching, onset or end of growth there is unsure. Near or below the simulated amounts of F*, DFT's layers rebuild the face or react, so their saturation is unsure, and a real face may go on reacting.", "rev-vdW-DF2": 348.0, "r²SCAN+rVV10": 523.0, "optB88-vdW": 348.0, "RPBE": 398.0}, {"member": "MoH2Cp2", "note": "None up to 923 K in rev-vdW-DF2, r²SCAN+rVV10, optB88-vdW and RPBE. As the precursor lands, a ligand already lets go of much of its hold on the metal, so its binding includes that, and its first barriers aren't those of the whole molecule. Whether a search finds such a form is partly chance, and can make similar precursors' binding differ by over 2 eV. The precursor's carbon has no sink in the model's main runs, so any that stays shuts the face, and limits the growth by assumption. A lack of deposition by the precursor alone, or a window's upper end, is therefore no sign that it's stable. In the other limit, if its carbon can also become graphite with no barrier, which may be too easy, the precursor alone first goes on depositing at 575 °C in rev-vdW-DF2."}, {"member": "MoI4", "note": "With shared crowding, 698 K. Any metal from the precursor by itself grows at this compound face's rates, though it would soon cover the face, so such growth may be false. MoI3 leaves as fast as its vapour pressure in the model allows at 400 to 475 °C in rev-vdW-DF2; 425 to 575 °C in r²SCAN+rVV10; 425 to 500 °C in optB88-vdW. That rate is an upper bound, and the pressure can be several powers of ten off, so any etching, onset or end of growth there is unsure. In rev-vdW-DF2 MoI4's dose is over 10,000 times its vapour pressure at 50 to 75 °C, so it would probably just condense there. The model doesn't let it, so any growth there may be false.", "rev-vdW-DF2": 598.0, "r²SCAN+rVV10": 673.0, "optB88-vdW": 573.0, "RPBE": 523.0}, {"member": "MoO2Br2", "note": "None up to 923 K in rev-vdW-DF2, r²SCAN+rVV10 and optB88-vdW. The cycles already deposit from 798 K in rev-vdW-DF2 (solid SiO2), 823 K in optB88-vdW (solid SiO2) and 548 K in RPBE (solid SiO2), and only the favouring of that solid keeps this from counting. How much of it would form wasn't calculated. MoO2Br or SiO leaves as fast as its vapour pressure in the model allows at 550 to 650 °C in rev-vdW-DF2; 500 and 550 to 650 °C in optB88-vdW; 425 to 550 °C in RPBE. That rate is an upper bound, and the pressure can be several powers of ten off, so any etching, onset or end of growth there is unsure.", "RPBE": 773.0}, {"member": "MoO2Cl2", "note": "None up to 923 K in rev-vdW-DF2, r²SCAN+rVV10 and optB88-vdW. The cycles already deposit from 798 K in rev-vdW-DF2 (solid SiO2), 823 K in optB88-vdW (solid SiO2) and 548 K in RPBE (solid SiO2), and only the favouring of that solid keeps this from counting. How much of it would form wasn't calculated. That rate is an upper bound, and the pressure can be several powers of ten off, so any etching, onset or end of growth there is unsure.", "RPBE": 773.0}, {"member": "MoOCl4", "note": "None up to 923 K in RPBE. With shared crowding, 923 K. At 400 °C rev-vdW-DF2 favours solid MoO2 after MoOCl4, by 0.55 eV an atom; and SiO2 after SiH2I2, by 1.23 eV an atom. The model keeps such atoms on top, for another dose to remove, so a real film may be less pure, or that solid. MoOCl3 or SiO leaves as fast as its vapour pressure in the model allows at 550 to 650 °C in rev-vdW-DF2; 50 and 550 to 650 °C in optB88-vdW; 425 to 500 °C in RPBE. That rate is an upper bound, and the pressure can be several powers of ten off, so any etching, onset or end of growth there is unsure.", "rev-vdW-DF2": 648.0, "r²SCAN+rVV10": 823.0, "optB88-vdW": 648.0}], "agreement": {"all methods but RPBE": {"on_each_member's_sign": {"agree": 7, "disagree": 0}, "on_each_pair's_order": {"agree": 16, "disagree": 0, "too_close_to_tell": 5}}, "all methods": {"on_each_member's_sign": {"agree": 7, "disagree": 0}, "on_each_pair's_order": {"agree": 14, "disagree": 0, "too_close_to_tell": 7}}, "r²SCAN+rVV10 against rev-vdW-DF2": {"on_each_member's_sign": {"agree": 7, "disagree": 0}, "on_each_pair's_order": {"agree": 16, "disagree": 0, "too_close_to_tell": 5}, "mean_difference": 111.0, "mean_absolute_difference_as_percent_of_the_mean_size": 21.9, "mean_absolute_difference_in_changes_between_members_as_percent_of_their_mean_size": 39.1}, "optB88-vdW against rev-vdW-DF2": {"on_each_member's_sign": {"agree": 7, "disagree": 0}, "on_each_pair's_order": {"agree": 18, "disagree": 0, "too_close_to_tell": 3}, "mean_difference": -10.7, "mean_absolute_difference_as_percent_of_the_mean_size": 3.5, "mean_absolute_difference_in_changes_between_members_as_percent_of_their_mean_size": 14.1}, "RPBE against rev-vdW-DF2": {"on_each_member's_sign": {"agree": 5, "disagree": 0}, "on_each_pair's_order": {"agree": 5, "disagree": 0, "too_close_to_tell": 5}, "mean_difference": -10.0, "mean_absolute_difference_as_percent_of_the_mean_size": 13.2, "mean_absolute_difference_in_changes_between_members_as_percent_of_their_mean_size": 63.0}}}, {"quantity": "the lowest temperature at which the precursor by itself goes on depositing its metal, or a carbide, nitride, oxide or phosphide of it, in K", "methods_and_checks": ["Our own mean-field simulations of thermal ALD on one face of the film, every 25 °C from 50 to 650 °C, with rate constants from plane-wave DFT: rev-vdW-DF2's structures and vibrations, and each functional's single points. The model has only the film's own surface and buries free carbon only where a quantity says so, so it can miss the decomposition that ends a real window. It assumes that by-products never return, so that an uphill cycle can run, that a dose of Si or B limits itself, and that just one layer of a compound film can react in a cycle, and mixes freely. It also assumes that H and a co-reactant's own species don't crowd the precursor's, though in DFT's layers they do. Many windows rest on that, so a note gives rev-vdW-DF2's value with shared crowding where it differs. Each cycle has its own list of steps, whose choice can change a carbon-bearing precursor's growth hundreds of times, and decide whether there is any. A full layer can jam, since a step's products need their whole size in it, which can give a false lack of growth. Growth counts as the film's where it's near its composition, the precursor doesn't go on depositing with its residues, and no one foreign solid stays favoured, with over one atom a nm² of its foreign elements on the face, through all the doses (in unlimited growth, the precursor's) of the last cycle, or of most of the last ones where they swing. One usually is after some dose, so a real film may be impure. Growth doesn't count as self-limited where a longer dose of the precursor, or of a co-reactant with Al or Zn, was found to raise the deposit steeply, to several layers. All four functionals put every checked deposition from a halide, a carbonyl or RuO4 too far uphill, by about half of its enthalpy's mean size, so a lack of growth, or etching, may be false even where they agree. This model missed our pass mark against published processes (70% of each outcome right, and temperatures within 50 K, better than guessing their median and 75% in order). So did an earlier version, whose cases guided its changes. It ran at its own doses, on flat faces, and is fitted to no case, but wasn't built blind to any. Growth counted, self-limited or not, at any temperature that the paper tried, unless one foreign solid stayed favoured. The figures are rev-vdW-DF2's. Its new cases are too few for a pass. Of 6 processes that grew the metal, it grew it in 3, but all of those are just old cases with one more dose. In 6 that grew an oxide or a nitride, it grew no metal, but nothing else either. For 7 precursors, its temperatures of decomposition were a mean 219 K from the published ones (42% of the absolute temperature; +162 K with its sign), or 120 K (23%; +40 K) if their carbon can become graphite, against 85 K for guessing their median. Many of the published ones are only upper bounds, and one is disputed. On the old cases, which are no test of the changes, it grew the metal in 19 of the 24 that did (RPBE in 4, and rev-vdW-DF2 in 2 if every adsorbate crowds every other), and wrongly in 3 of the 11 that didn't. It was off by 78 K (16%; +58 K) in 18 lowest reported temperatures of growth, against 47 K for guessing, and by 267 K (50%; +255 K) in 8 of decomposition, or 126 K (24%; +37 K) with graphite, against 86 K. Temperatures outside 50 to 650 °C count as those ends, and without graphite 9 of the 15 precursors didn't decompose below 650 °C. Most of the processes that grew the metal burn the ligands of Ru, Rh or Ir, and none confirms the model's growth from a chloride, or of a silicide or an aluminide. The model also missed our pass mark on published processes for Co, Cu, Ni, Pt, W and four nitrides, with no silicide or aluminide among them. They were listed beforehand, but the model was then changed after runs on closely related cycles, and a few weren't calculated. In rev-vdW-DF2 it grew the metal in 13 of 15 that did (7 if every adsorbate crowds every other, and 4 in RPBE), though two of those were only a Cu precursor's own decomposition. The count stayed at 13 until more of nitrogen's steps were added, which made it 14, but that came after these results had been seen, so the gain is no test. It grew the metal in just 2 of 12 more that had been set aside as poorer tests. It grew a conducting nitride in 2 of 10 that did, and only from 450 °C. Of 28 that gave an oxide, another nitride or nothing, it wrongly grew the conductor in 11 (4 with that crowding), and nothing in 14. With O₂ or O₃ as the only co-reactant, all 12 processes of Co, Cu, Ni and W really gave oxides, but it gave the metal in 7. It was off by a mean 122 K (23% of the absolute temperature; +89 K with its sign) in 11 lowest reported temperatures of growth, most of all on the nitrides, against 79 K for guessing their median. In 11 temperatures of decomposition, many only bounds and none on Cu or Ni, it was off by 264 K (51%; +264 K), or 135 K (26%; +84 K) with graphite, against 66 K. Those figures count as 650 °C the 2 that didn't grow below that, and the 7 that didn't decompose (1 with graphite)."], "members": [{"member": "Mo((CH3)3CN)2(N(CH3)2)2", "note": "No temperature can be given in rev-vdW-DF2, r²SCAN+rVV10 and RPBE. With shared crowding, 923 K. Any metal from the precursor by itself grows at this compound face's rates, though it would soon cover the face, so such growth may be false. The precursor's carbon has no sink in the model's main runs, so any that stays shuts the face, and limits the growth by assumption. A lack of deposition by the precursor alone, or a window's upper end, is therefore no sign that it's stable. In the other limit, if its carbon can also become graphite with no barrier, which may be too easy, the precursor alone first goes on depositing at 400 °C in rev-vdW-DF2. Near or below the simulated amounts of N*, DFT's layers rebuild the face or react, so their saturation is unsure, and a real face may go on reacting.", "optB88-vdW": 898.0}, {"member": "Mo(C6H6)2", "note": "No temperature can be given in rev-vdW-DF2, r²SCAN+rVV10, optB88-vdW and RPBE. The precursor's carbon has no sink in the model's main runs, so any that stays shuts the face, and limits the growth by assumption. A lack of deposition by the precursor alone, or a window's upper end, is therefore no sign that it's stable. In the other limit, if its carbon can also become graphite with no barrier, which may be too easy, the precursor alone first goes on depositing at 475 °C in rev-vdW-DF2."}, {"member": "Mo(CO)6", "note": "No temperature can be given in RPBE. Any metal from the precursor by itself grows at this compound face's rates, though it would soon cover the face, so such growth may be false. The precursor's carbon has no sink in the model's main runs, so any that stays shuts the face, and limits the growth by assumption. A lack of deposition by the precursor alone, or a window's upper end, is therefore no sign that it's stable. In the other limit, if its carbon can also become graphite with no barrier, which may be too easy, the precursor alone first goes on depositing at 225 °C in rev-vdW-DF2.", "rev-vdW-DF2": 498.0, "r²SCAN+rVV10": 523.0, "optB88-vdW": 498.0}, {"member": "Mo(N(CH3)2)4", "note": "No temperature can be given in RPBE. Any metal from the precursor by itself grows at this compound face's rates, though it would soon cover the face, so such growth may be false. The precursor's carbon has no sink in the model's main runs, so any that stays shuts the face, and limits the growth by assumption. A lack of deposition by the precursor alone, or a window's upper end, is therefore no sign that it's stable. In the other limit, if its carbon can also become graphite with no barrier, which may be too easy, the precursor alone first goes on depositing at 225 °C in rev-vdW-DF2.", "rev-vdW-DF2": 498.0, "r²SCAN+rVV10": 523.0, "optB88-vdW": 473.0}, {"member": "Mo(PF3)6", "note": "None up to 923 K in rev-vdW-DF2, r²SCAN+rVV10, optB88-vdW and RPBE."}, {"member": "MoBr4", "note": "None up to 923 K in r²SCAN+rVV10. Any metal from the precursor by itself grows at this compound face's rates, though it would soon cover the face, so such growth may be false. MoBr3 leaves as fast as its vapour pressure in the model allows at 400 °C in r²SCAN+rVV10. That rate is an upper bound, and the pressure can be several powers of ten off, so any etching, onset or end of growth there is unsure.", "rev-vdW-DF2": 798.0, "optB88-vdW": 798.0, "RPBE": 648.0}, {"member": "MoCl4", "note": "None up to 923 K in rev-vdW-DF2, r²SCAN+rVV10, optB88-vdW and RPBE."}, {"member": "MoCl5", "note": "None up to 923 K in rev-vdW-DF2, r²SCAN+rVV10, optB88-vdW and RPBE."}, {"member": "MoF5", "note": "None up to 923 K in r²SCAN+rVV10 and RPBE. Any metal from the precursor by itself grows at this compound face's rates, though it would soon cover the face, so such growth may be false. That rate is an upper bound, and the pressure can be several powers of ten off, so any etching, onset or end of growth there is unsure.", "rev-vdW-DF2": 698.0, "optB88-vdW": 698.0}, {"member": "MoF6", "note": "None up to 923 K in rev-vdW-DF2, r²SCAN+rVV10, optB88-vdW and RPBE. Near or below the simulated amounts of F*, DFT's layers rebuild the face or react, so their saturation is unsure, and a real face may go on reacting."}, {"member": "MoH2Cp2", "note": "No temperature can be given in rev-vdW-DF2, r²SCAN+rVV10, optB88-vdW and RPBE. As the precursor lands, a ligand already lets go of much of its hold on the metal, so its binding includes that, and its first barriers aren't those of the whole molecule. Whether a search finds such a form is partly chance, and can make similar precursors' binding differ by over 2 eV. The precursor's carbon has no sink in the model's main runs, so any that stays shuts the face, and limits the growth by assumption. A lack of deposition by the precursor alone, or a window's upper end, is therefore no sign that it's stable. In the other limit, if its carbon can also become graphite with no barrier, which may be too easy, the precursor alone first goes on depositing at 575 °C in rev-vdW-DF2."}, {"member": "MoI4", "note": "Any metal from the precursor by itself grows at this compound face's rates, though it would soon cover the face, so such growth may be false. MoI3 leaves as fast as its vapour pressure in the model allows at 400 to 475 °C in rev-vdW-DF2; 425 to 575 °C in r²SCAN+rVV10; 425 to 500 °C in optB88-vdW. That rate is an upper bound, and the pressure can be several powers of ten off, so any etching, onset or end of growth there is unsure. In rev-vdW-DF2 MoI4's dose is over 10,000 times its vapour pressure at 50 to 75 °C, so it would probably just condense there. The model doesn't let it, so any growth there may be false.", "rev-vdW-DF2": 648.0, "r²SCAN+rVV10": 748.0, "optB88-vdW": 648.0, "RPBE": 573.0}, {"member": "MoO2Br2", "note": "None up to 923 K in rev-vdW-DF2, r²SCAN+rVV10, optB88-vdW and RPBE. MoO2Br or SiO leaves as fast as its vapour pressure in the model allows at 550 to 575 °C in rev-vdW-DF2; 500 and 575 °C in optB88-vdW; 425 °C in RPBE. That rate is an upper bound, and the pressure can be several powers of ten off, so any etching, onset or end of growth there is unsure."}, {"member": "MoO2Cl2", "note": "None up to 923 K in rev-vdW-DF2, r²SCAN+rVV10, optB88-vdW and RPBE. SiO leaves as fast as its vapour pressure in the model allows at 550 °C in rev-vdW-DF2; 425 °C in RPBE. That rate is an upper bound, and the pressure can be several powers of ten off, so any etching, onset or end of growth there is unsure."}, {"member": "MoOCl4", "note": "None up to 923 K in rev-vdW-DF2, r²SCAN+rVV10, optB88-vdW and RPBE."}], "agreement": {"all methods but RPBE": {"on_each_member's_sign": {"agree": 5, "disagree": 0}, "on_each_pair's_order": {"agree": 9, "disagree": 0, "too_close_to_tell": 1}}, "all methods": {"on_each_member's_sign": {"agree": 5, "disagree": 0}, "on_each_pair's_order": {"agree": 9, "disagree": 0, "too_close_to_tell": 1}}, "rev-vdW-DF2 against optB88-vdW": {"on_each_member's_sign": {"agree": 5, "disagree": 0}, "on_each_pair's_order": {"agree": 9, "disagree": 0, "too_close_to_tell": 1}, "mean_difference": 5.0, "mean_absolute_difference_as_percent_of_the_mean_size": 0.8, "mean_absolute_difference_in_changes_between_members_as_percent_of_their_mean_size": 5.9}, "r²SCAN+rVV10 against optB88-vdW": {"on_each_member's_sign": {"agree": 3, "disagree": 0}, "on_each_pair's_order": {"agree": 2, "disagree": 0, "too_close_to_tell": 1}, "mean_difference": 58.3, "mean_absolute_difference_as_percent_of_the_mean_size": 10.8, "mean_absolute_difference_in_changes_between_members_as_percent_of_their_mean_size": 42.9}, "RPBE against optB88-vdW": {"on_each_member's_sign": {"agree": 2, "disagree": 0}, "on_each_pair's_order": {"agree": 1, "disagree": 0}, "mean_difference": -112.0, "mean_absolute_difference_as_percent_of_the_mean_size": 15.6, "mean_absolute_difference_in_changes_between_members_as_percent_of_their_mean_size": 50.0}}}, {"quantity": "the lowest temperature at which one dose of the precursor by itself leaves a C atom a nm² in broken ligands, in K", "methods_and_checks": ["Our own mean-field simulations of thermal ALD on one face of the film, every 25 °C from 50 to 650 °C, with rate constants from plane-wave DFT: rev-vdW-DF2's structures and vibrations, and each functional's single points. The model has only the film's own surface and buries free carbon only where a quantity says so, so it can miss the decomposition that ends a real window. It assumes that by-products never return, so that an uphill cycle can run, that a dose of Si or B limits itself, and that just one layer of a compound film can react in a cycle, and mixes freely. It also assumes that H and a co-reactant's own species don't crowd the precursor's, though in DFT's layers they do. Many windows rest on that, so a note gives rev-vdW-DF2's value with shared crowding where it differs. Each cycle has its own list of steps, whose choice can change a carbon-bearing precursor's growth hundreds of times, and decide whether there is any. A full layer can jam, since a step's products need their whole size in it, which can give a false lack of growth. Growth counts as the film's where it's near its composition, the precursor doesn't go on depositing with its residues, and no one foreign solid stays favoured, with over one atom a nm² of its foreign elements on the face, through all the doses (in unlimited growth, the precursor's) of the last cycle, or of most of the last ones where they swing. One usually is after some dose, so a real film may be impure. Growth doesn't count as self-limited where a longer dose of the precursor, or of a co-reactant with Al or Zn, was found to raise the deposit steeply, to several layers. All four functionals put every checked deposition from a halide, a carbonyl or RuO4 too far uphill, by about half of its enthalpy's mean size, so a lack of growth, or etching, may be false even where they agree. This model missed our pass mark against published processes (70% of each outcome right, and temperatures within 50 K, better than guessing their median and 75% in order). So did an earlier version, whose cases guided its changes. It ran at its own doses, on flat faces, and is fitted to no case, but wasn't built blind to any. Growth counted, self-limited or not, at any temperature that the paper tried, unless one foreign solid stayed favoured. The figures are rev-vdW-DF2's. Its new cases are too few for a pass. Of 6 processes that grew the metal, it grew it in 3, but all of those are just old cases with one more dose. In 6 that grew an oxide or a nitride, it grew no metal, but nothing else either. For 7 precursors, its temperatures of decomposition were a mean 219 K from the published ones (42% of the absolute temperature; +162 K with its sign), or 120 K (23%; +40 K) if their carbon can become graphite, against 85 K for guessing their median. Many of the published ones are only upper bounds, and one is disputed. On the old cases, which are no test of the changes, it grew the metal in 19 of the 24 that did (RPBE in 4, and rev-vdW-DF2 in 2 if every adsorbate crowds every other), and wrongly in 3 of the 11 that didn't. It was off by 78 K (16%; +58 K) in 18 lowest reported temperatures of growth, against 47 K for guessing, and by 267 K (50%; +255 K) in 8 of decomposition, or 126 K (24%; +37 K) with graphite, against 86 K. Temperatures outside 50 to 650 °C count as those ends, and without graphite 9 of the 15 precursors didn't decompose below 650 °C. Most of the processes that grew the metal burn the ligands of Ru, Rh or Ir, and none confirms the model's growth from a chloride, or of a silicide or an aluminide. The model also missed our pass mark on published processes for Co, Cu, Ni, Pt, W and four nitrides, with no silicide or aluminide among them. They were listed beforehand, but the model was then changed after runs on closely related cycles, and a few weren't calculated. In rev-vdW-DF2 it grew the metal in 13 of 15 that did (7 if every adsorbate crowds every other, and 4 in RPBE), though two of those were only a Cu precursor's own decomposition. The count stayed at 13 until more of nitrogen's steps were added, which made it 14, but that came after these results had been seen, so the gain is no test. It grew the metal in just 2 of 12 more that had been set aside as poorer tests. It grew a conducting nitride in 2 of 10 that did, and only from 450 °C. Of 28 that gave an oxide, another nitride or nothing, it wrongly grew the conductor in 11 (4 with that crowding), and nothing in 14. With O₂ or O₃ as the only co-reactant, all 12 processes of Co, Cu, Ni and W really gave oxides, but it gave the metal in 7. It was off by a mean 122 K (23% of the absolute temperature; +89 K with its sign) in 11 lowest reported temperatures of growth, most of all on the nitrides, against 79 K for guessing their median. In 11 temperatures of decomposition, many only bounds and none on Cu or Ni, it was off by 264 K (51%; +264 K), or 135 K (26%; +84 K) with graphite, against 66 K. Those figures count as 650 °C the 2 that didn't grow below that, and the 7 that didn't decompose (1 with graphite)."], "members": [{"member": "Mo((CH3)3CN)2(N(CH3)2)2", "note": "None up to 923 K in RPBE. Perhaps lower in rev-vdW-DF2, r²SCAN+rVV10 and optB88-vdW. Any metal from the precursor by itself grows at this compound face's rates, though it would soon cover the face, so such growth may be false. The precursor's carbon has no sink in the model's main runs, so any that stays shuts the face, and limits the growth by assumption. A lack of deposition by the precursor alone, or a window's upper end, is therefore no sign that it's stable. In the other limit, if its carbon can also become graphite with no barrier, which may be too easy, the precursor alone first goes on depositing at 400 °C in rev-vdW-DF2. Near or below the simulated amounts of N*, DFT's layers rebuild the face or react, so their saturation is unsure, and a real face may go on reacting.", "rev-vdW-DF2": 323.0, "r²SCAN+rVV10": 323.0, "optB88-vdW": 323.0}, {"member": "Mo(C6H6)2", "note": "None up to 923 K in RPBE. Perhaps lower in rev-vdW-DF2, r²SCAN+rVV10 and optB88-vdW. The precursor's carbon has no sink in the model's main runs, so any that stays shuts the face, and limits the growth by assumption. A lack of deposition by the precursor alone, or a window's upper end, is therefore no sign that it's stable. In the other limit, if its carbon can also become graphite with no barrier, which may be too easy, the precursor alone first goes on depositing at 475 °C in rev-vdW-DF2.", "rev-vdW-DF2": 323.0, "r²SCAN+rVV10": 323.0, "optB88-vdW": 323.0}, {"member": "Mo(CO)6", "note": "None up to 923 K in RPBE. Any metal from the precursor by itself grows at this compound face's rates, though it would soon cover the face, so such growth may be false. The precursor's carbon has no sink in the model's main runs, so any that stays shuts the face, and limits the growth by assumption. A lack of deposition by the precursor alone, or a window's upper end, is therefore no sign that it's stable. In the other limit, if its carbon can also become graphite with no barrier, which may be too easy, the precursor alone first goes on depositing at 225 °C in rev-vdW-DF2.", "rev-vdW-DF2": 748.0, "r²SCAN+rVV10": 748.0, "optB88-vdW": 748.0}, {"member": "Mo(N(CH3)2)4", "note": "None up to 923 K in RPBE. Perhaps lower in rev-vdW-DF2, r²SCAN+rVV10 and optB88-vdW. Any metal from the precursor by itself grows at this compound face's rates, though it would soon cover the face, so such growth may be false. The precursor's carbon has no sink in the model's main runs, so any that stays shuts the face, and limits the growth by assumption. A lack of deposition by the precursor alone, or a window's upper end, is therefore no sign that it's stable. In the other limit, if its carbon can also become graphite with no barrier, which may be too easy, the precursor alone first goes on depositing at 225 °C in rev-vdW-DF2.", "rev-vdW-DF2": 323.0, "r²SCAN+rVV10": 323.0, "optB88-vdW": 323.0}, {"member": "MoH2Cp2", "note": "Perhaps lower in rev-vdW-DF2, r²SCAN+rVV10, optB88-vdW and RPBE. As the precursor lands, a ligand already lets go of much of its hold on the metal, so its binding includes that, and its first barriers aren't those of the whole molecule. Whether a search finds such a form is partly chance, and can make similar precursors' binding differ by over 2 eV. The precursor's carbon has no sink in the model's main runs, so any that stays shuts the face, and limits the growth by assumption. A lack of deposition by the precursor alone, or a window's upper end, is therefore no sign that it's stable. In the other limit, if its carbon can also become graphite with no barrier, which may be too easy, the precursor alone first goes on depositing at 575 °C in rev-vdW-DF2.", "rev-vdW-DF2": 323.0, "r²SCAN+rVV10": 323.0, "optB88-vdW": 323.0, "RPBE": 323.0}], "agreement": {"all methods but RPBE": {"on_each_member's_sign": {"agree": 5, "disagree": 0}, "on_each_pair's_order": {"agree": 4, "disagree": 0, "too_close_to_tell": 6}}, "all methods": {"on_each_member's_sign": {"agree": 5, "disagree": 0}, "on_each_pair's_order": {"agree": 4, "disagree": 0, "too_close_to_tell": 6}}, "r²SCAN+rVV10 against rev-vdW-DF2": {"on_each_member's_sign": {"agree": 5, "disagree": 0}, "on_each_pair's_order": {"agree": 4, "disagree": 0, "too_close_to_tell": 6}, "mean_difference": 0.0, "mean_absolute_difference_as_percent_of_the_mean_size": 0.0, "mean_absolute_difference_in_changes_between_members_as_percent_of_their_mean_size": 0.0}, "optB88-vdW against rev-vdW-DF2": {"on_each_member's_sign": {"agree": 5, "disagree": 0}, "on_each_pair's_order": {"agree": 4, "disagree": 0, "too_close_to_tell": 6}, "mean_difference": 0.0, "mean_absolute_difference_as_percent_of_the_mean_size": 0.0, "mean_absolute_difference_in_changes_between_members_as_percent_of_their_mean_size": 0.0}}}, {"quantity": "the lowest temperature at which the precursor by itself goes on depositing if its carbon can also become graphite with no barrier, in K", "methods_and_checks": ["Our own mean-field simulations of thermal ALD on one face of the film, every 25 °C from 50 to 650 °C, with rate constants from plane-wave DFT: rev-vdW-DF2's structures and vibrations, and each functional's single points. The model has only the film's own surface and buries free carbon only where a quantity says so, so it can miss the decomposition that ends a real window. It assumes that by-products never return, so that an uphill cycle can run, that a dose of Si or B limits itself, and that just one layer of a compound film can react in a cycle, and mixes freely. It also assumes that H and a co-reactant's own species don't crowd the precursor's, though in DFT's layers they do. Many windows rest on that, so a note gives rev-vdW-DF2's value with shared crowding where it differs. Each cycle has its own list of steps, whose choice can change a carbon-bearing precursor's growth hundreds of times, and decide whether there is any. A full layer can jam, since a step's products need their whole size in it, which can give a false lack of growth. Growth counts as the film's where it's near its composition, the precursor doesn't go on depositing with its residues, and no one foreign solid stays favoured, with over one atom a nm² of its foreign elements on the face, through all the doses (in unlimited growth, the precursor's) of the last cycle, or of most of the last ones where they swing. One usually is after some dose, so a real film may be impure. Growth doesn't count as self-limited where a longer dose of the precursor, or of a co-reactant with Al or Zn, was found to raise the deposit steeply, to several layers. All four functionals put every checked deposition from a halide, a carbonyl or RuO4 too far uphill, by about half of its enthalpy's mean size, so a lack of growth, or etching, may be false even where they agree. This model missed our pass mark against published processes (70% of each outcome right, and temperatures within 50 K, better than guessing their median and 75% in order). So did an earlier version, whose cases guided its changes. It ran at its own doses, on flat faces, and is fitted to no case, but wasn't built blind to any. Growth counted, self-limited or not, at any temperature that the paper tried, unless one foreign solid stayed favoured. The figures are rev-vdW-DF2's. Its new cases are too few for a pass. Of 6 processes that grew the metal, it grew it in 3, but all of those are just old cases with one more dose. In 6 that grew an oxide or a nitride, it grew no metal, but nothing else either. For 7 precursors, its temperatures of decomposition were a mean 219 K from the published ones (42% of the absolute temperature; +162 K with its sign), or 120 K (23%; +40 K) if their carbon can become graphite, against 85 K for guessing their median. Many of the published ones are only upper bounds, and one is disputed. On the old cases, which are no test of the changes, it grew the metal in 19 of the 24 that did (RPBE in 4, and rev-vdW-DF2 in 2 if every adsorbate crowds every other), and wrongly in 3 of the 11 that didn't. It was off by 78 K (16%; +58 K) in 18 lowest reported temperatures of growth, against 47 K for guessing, and by 267 K (50%; +255 K) in 8 of decomposition, or 126 K (24%; +37 K) with graphite, against 86 K. Temperatures outside 50 to 650 °C count as those ends, and without graphite 9 of the 15 precursors didn't decompose below 650 °C. Most of the processes that grew the metal burn the ligands of Ru, Rh or Ir, and none confirms the model's growth from a chloride, or of a silicide or an aluminide. The model also missed our pass mark on published processes for Co, Cu, Ni, Pt, W and four nitrides, with no silicide or aluminide among them. They were listed beforehand, but the model was then changed after runs on closely related cycles, and a few weren't calculated. In rev-vdW-DF2 it grew the metal in 13 of 15 that did (7 if every adsorbate crowds every other, and 4 in RPBE), though two of those were only a Cu precursor's own decomposition. The count stayed at 13 until more of nitrogen's steps were added, which made it 14, but that came after these results had been seen, so the gain is no test. It grew the metal in just 2 of 12 more that had been set aside as poorer tests. It grew a conducting nitride in 2 of 10 that did, and only from 450 °C. Of 28 that gave an oxide, another nitride or nothing, it wrongly grew the conductor in 11 (4 with that crowding), and nothing in 14. With O₂ or O₃ as the only co-reactant, all 12 processes of Co, Cu, Ni and W really gave oxides, but it gave the metal in 7. It was off by a mean 122 K (23% of the absolute temperature; +89 K with its sign) in 11 lowest reported temperatures of growth, most of all on the nitrides, against 79 K for guessing their median. In 11 temperatures of decomposition, many only bounds and none on Cu or Ni, it was off by 264 K (51%; +264 K), or 135 K (26%; +84 K) with graphite, against 66 K. Those figures count as 650 °C the 2 that didn't grow below that, and the 7 that didn't decompose (1 with graphite)."], "members": [{"member": "Mo((CH3)3CN)2(N(CH3)2)2", "note": "No temperature can be given in RPBE. Any metal from the precursor by itself grows at this compound face's rates, though it would soon cover the face, so such growth may be false. The precursor's carbon has no sink in the model's main runs, so any that stays shuts the face, and limits the growth by assumption. A lack of deposition by the precursor alone, or a window's upper end, is therefore no sign that it's stable. In the other limit, if its carbon can also become graphite with no barrier, which may be too easy, the precursor alone first goes on depositing at 400 °C in rev-vdW-DF2. Near or below the simulated amounts of N*, DFT's layers rebuild the face or react, so their saturation is unsure, and a real face may go on reacting.", "rev-vdW-DF2": 673.0, "r²SCAN+rVV10": 873.0, "optB88-vdW": 673.0}, {"member": "Mo(C6H6)2", "note": "No temperature can be given in RPBE. With shared crowding, 723 K. The precursor's carbon has no sink in the model's main runs, so any that stays shuts the face, and limits the growth by assumption. A lack of deposition by the precursor alone, or a window's upper end, is therefore no sign that it's stable. In the other limit, if its carbon can also become graphite with no barrier, which may be too easy, the precursor alone first goes on depositing at 475 °C in rev-vdW-DF2.", "rev-vdW-DF2": 748.0, "r²SCAN+rVV10": 823.0, "optB88-vdW": 748.0}, {"member": "Mo(CO)6", "note": "No temperature can be given in RPBE. Any metal from the precursor by itself grows at this compound face's rates, though it would soon cover the face, so such growth may be false. The precursor's carbon has no sink in the model's main runs, so any that stays shuts the face, and limits the growth by assumption. A lack of deposition by the precursor alone, or a window's upper end, is therefore no sign that it's stable. In the other limit, if its carbon can also become graphite with no barrier, which may be too easy, the precursor alone first goes on depositing at 225 °C in rev-vdW-DF2.", "rev-vdW-DF2": 498.0, "r²SCAN+rVV10": 523.0, "optB88-vdW": 498.0}, {"member": "Mo(N(CH3)2)4", "note": "No temperature can be given in RPBE. Any metal from the precursor by itself grows at this compound face's rates, though it would soon cover the face, so such growth may be false. The precursor's carbon has no sink in the model's main runs, so any that stays shuts the face, and limits the growth by assumption. A lack of deposition by the precursor alone, or a window's upper end, is therefore no sign that it's stable. In the other limit, if its carbon can also become graphite with no barrier, which may be too easy, the precursor alone first goes on depositing at 225 °C in rev-vdW-DF2.", "rev-vdW-DF2": 498.0, "r²SCAN+rVV10": 523.0, "optB88-vdW": 473.0}, {"member": "MoH2Cp2", "note": "No temperature can be given in r²SCAN+rVV10. As the precursor lands, a ligand already lets go of much of its hold on the metal, so its binding includes that, and its first barriers aren't those of the whole molecule. Whether a search finds such a form is partly chance, and can make similar precursors' binding differ by over 2 eV. The precursor's carbon has no sink in the model's main runs, so any that stays shuts the face, and limits the growth by assumption. A lack of deposition by the precursor alone, or a window's upper end, is therefore no sign that it's stable. In the other limit, if its carbon can also become graphite with no barrier, which may be too easy, the precursor alone first goes on depositing at 575 °C in rev-vdW-DF2.", "rev-vdW-DF2": 848.0, "optB88-vdW": 873.0, "RPBE": 823.0}], "agreement": {"all methods but RPBE": {"on_each_member's_sign": {"agree": 5, "disagree": 0}, "on_each_pair's_order": {"agree": 8, "disagree": 1, "too_close_to_tell": 1}}, "all methods": {"on_each_member's_sign": {"agree": 5, "disagree": 0}, "on_each_pair's_order": {"agree": 8, "disagree": 1, "too_close_to_tell": 1}}, "optB88-vdW against rev-vdW-DF2": {"on_each_member's_sign": {"agree": 5, "disagree": 0}, "on_each_pair's_order": {"agree": 9, "disagree": 0, "too_close_to_tell": 1}, "mean_difference": 0.0, "mean_absolute_difference_as_percent_of_the_mean_size": 1.5, "mean_absolute_difference_in_changes_between_members_as_percent_of_their_mean_size": 10.5}, "r²SCAN+rVV10 against rev-vdW-DF2": {"on_each_member's_sign": {"agree": 4, "disagree": 0}, "on_each_pair's_order": {"agree": 4, "disagree": 1, "too_close_to_tell": 1}, "mean_difference": 81.2, "mean_absolute_difference_as_percent_of_the_mean_size": 13.4, "mean_absolute_difference_in_changes_between_members_as_percent_of_their_mean_size": 62.2}}}, {"quantity": "the width of the film's window of self-limited growth up to 400 °C, in K (25 for each temperature in it)", "methods_and_checks": ["Our own mean-field simulations of thermal ALD on one face of the film, every 25 °C from 50 to 650 °C, with rate constants from plane-wave DFT: rev-vdW-DF2's structures and vibrations, and each functional's single points. The model has only the film's own surface and buries free carbon only where a quantity says so, so it can miss the decomposition that ends a real window. It assumes that by-products never return, so that an uphill cycle can run, that a dose of Si or B limits itself, and that just one layer of a compound film can react in a cycle, and mixes freely. It also assumes that H and a co-reactant's own species don't crowd the precursor's, though in DFT's layers they do. Many windows rest on that, so a note gives rev-vdW-DF2's value with shared crowding where it differs. Each cycle has its own list of steps, whose choice can change a carbon-bearing precursor's growth hundreds of times, and decide whether there is any. A full layer can jam, since a step's products need their whole size in it, which can give a false lack of growth. Growth counts as the film's where it's near its composition, the precursor doesn't go on depositing with its residues, and no one foreign solid stays favoured, with over one atom a nm² of its foreign elements on the face, through all the doses (in unlimited growth, the precursor's) of the last cycle, or of most of the last ones where they swing. One usually is after some dose, so a real film may be impure. Growth doesn't count as self-limited where a longer dose of the precursor, or of a co-reactant with Al or Zn, was found to raise the deposit steeply, to several layers. All four functionals put every checked deposition from a halide, a carbonyl or RuO4 too far uphill, by about half of its enthalpy's mean size, so a lack of growth, or etching, may be false even where they agree. This model missed our pass mark against published processes (70% of each outcome right, and temperatures within 50 K, better than guessing their median and 75% in order). So did an earlier version, whose cases guided its changes. It ran at its own doses, on flat faces, and is fitted to no case, but wasn't built blind to any. Growth counted, self-limited or not, at any temperature that the paper tried, unless one foreign solid stayed favoured. The figures are rev-vdW-DF2's. Its new cases are too few for a pass. Of 6 processes that grew the metal, it grew it in 3, but all of those are just old cases with one more dose. In 6 that grew an oxide or a nitride, it grew no metal, but nothing else either. For 7 precursors, its temperatures of decomposition were a mean 219 K from the published ones (42% of the absolute temperature; +162 K with its sign), or 120 K (23%; +40 K) if their carbon can become graphite, against 85 K for guessing their median. Many of the published ones are only upper bounds, and one is disputed. On the old cases, which are no test of the changes, it grew the metal in 19 of the 24 that did (RPBE in 4, and rev-vdW-DF2 in 2 if every adsorbate crowds every other), and wrongly in 3 of the 11 that didn't. It was off by 78 K (16%; +58 K) in 18 lowest reported temperatures of growth, against 47 K for guessing, and by 267 K (50%; +255 K) in 8 of decomposition, or 126 K (24%; +37 K) with graphite, against 86 K. Temperatures outside 50 to 650 °C count as those ends, and without graphite 9 of the 15 precursors didn't decompose below 650 °C. Most of the processes that grew the metal burn the ligands of Ru, Rh or Ir, and none confirms the model's growth from a chloride, or of a silicide or an aluminide. The model also missed our pass mark on published processes for Co, Cu, Ni, Pt, W and four nitrides, with no silicide or aluminide among them. They were listed beforehand, but the model was then changed after runs on closely related cycles, and a few weren't calculated. In rev-vdW-DF2 it grew the metal in 13 of 15 that did (7 if every adsorbate crowds every other, and 4 in RPBE), though two of those were only a Cu precursor's own decomposition. The count stayed at 13 until more of nitrogen's steps were added, which made it 14, but that came after these results had been seen, so the gain is no test. It grew the metal in just 2 of 12 more that had been set aside as poorer tests. It grew a conducting nitride in 2 of 10 that did, and only from 450 °C. Of 28 that gave an oxide, another nitride or nothing, it wrongly grew the conductor in 11 (4 with that crowding), and nothing in 14. With O₂ or O₃ as the only co-reactant, all 12 processes of Co, Cu, Ni and W really gave oxides, but it gave the metal in 7. It was off by a mean 122 K (23% of the absolute temperature; +89 K with its sign) in 11 lowest reported temperatures of growth, most of all on the nitrides, against 79 K for guessing their median. In 11 temperatures of decomposition, many only bounds and none on Cu or Ni, it was off by 264 K (51%; +264 K), or 135 K (26%; +84 K) with graphite, against 66 K. Those figures count as 650 °C the 2 that didn't grow below that, and the 7 that didn't decompose (1 with graphite)."], "members": [{"member": "Mo((CH3)3CN)2(N(CH3)2)2", "note": "Any metal from the precursor by itself grows at this compound face's rates, though it would soon cover the face, so such growth may be false. The precursor's carbon has no sink in the model's main runs, so any that stays shuts the face, and limits the growth by assumption. A lack of deposition by the precursor alone, or a window's upper end, is therefore no sign that it's stable. In the other limit, if its carbon can also become graphite with no barrier, which may be too easy, the precursor alone first goes on depositing at 400 °C in rev-vdW-DF2. Near or below the simulated amounts of N*, DFT's layers rebuild the face or react, so their saturation is unsure, and a real face may go on reacting.", "rev-vdW-DF2": 0.0, "r²SCAN+rVV10": 0.0, "optB88-vdW": 0.0, "RPBE": 0.0}, {"member": "Mo(C6H6)2", "note": "The precursor's carbon has no sink in the model's main runs, so any that stays shuts the face, and limits the growth by assumption. A lack of deposition by the precursor alone, or a window's upper end, is therefore no sign that it's stable. In the other limit, if its carbon can also become graphite with no barrier, which may be too easy, the precursor alone first goes on depositing at 475 °C in rev-vdW-DF2.", "rev-vdW-DF2": 0.0, "r²SCAN+rVV10": 0.0, "optB88-vdW": 0.0, "RPBE": 0.0}, {"member": "Mo(CO)6", "note": "Any metal from the precursor by itself grows at this compound face's rates, though it would soon cover the face, so such growth may be false. The precursor's carbon has no sink in the model's main runs, so any that stays shuts the face, and limits the growth by assumption. A lack of deposition by the precursor alone, or a window's upper end, is therefore no sign that it's stable. In the other limit, if its carbon can also become graphite with no barrier, which may be too easy, the precursor alone first goes on depositing at 225 °C in rev-vdW-DF2. Growth counts as self-limited at 400 °C in r²SCAN+rVV10, though it's unlimited at a lower temperature. Only thresholds tell the two apart, so it may still rise in step with the dose. In rev-vdW-DF2 at 375 to 400 °C a dose converts or removes nearly all of the main solid in the one layer within reach, so with a deeper reach it might go on.", "rev-vdW-DF2": 0.0, "r²SCAN+rVV10": 0.0, "optB88-vdW": 0.0, "RPBE": 0.0}, {"member": "Mo(N(CH3)2)4", "note": "Any metal from the precursor by itself grows at this compound face's rates, though it would soon cover the face, so such growth may be false. The precursor's carbon has no sink in the model's main runs, so any that stays shuts the face, and limits the growth by assumption. A lack of deposition by the precursor alone, or a window's upper end, is therefore no sign that it's stable. In the other limit, if its carbon can also become graphite with no barrier, which may be too easy, the precursor alone first goes on depositing at 225 °C in rev-vdW-DF2. Only thresholds tell the two apart, so it may still rise in step with the dose.", "rev-vdW-DF2": 0.0, "r²SCAN+rVV10": 0.0, "optB88-vdW": 0.0, "RPBE": 0.0}, {"member": "Mo(PF3)6", "rev-vdW-DF2": 0.0, "r²SCAN+rVV10": 0.0, "optB88-vdW": 0.0, "RPBE": 0.0}, {"member": "MoBr4", "note": "With shared crowding, 50 K. Any metal from the precursor by itself grows at this compound face's rates, though it would soon cover the face, so such growth may be false. That rate is an upper bound, and the pressure can be several powers of ten off, so any etching, onset or end of growth there is unsure."}, {"member": "MoCl4", "note": "That rate is an upper bound, and the pressure can be several powers of ten off, so any etching, onset or end of growth there is unsure."}, {"member": "MoCl5", "note": "At 375 °C rev-vdW-DF2 favours solid MoCl2 after MoCl5, by 0.45 eV an atom. The model keeps such atoms on top, for another dose to remove, so a real film may be less pure, or that solid. MoCl4 leaves as fast as its vapour pressure in the model allows at 50 to 75 °C in optB88-vdW. That rate is an upper bound, and the pressure can be several powers of ten off, so any etching, onset or end of growth there is unsure. Up to 400 °C the film is etched as MoCl4 in only some functionals (375 to 400 °C in RPBE), so that may be their error.", "rev-vdW-DF2": 75.0, "r²SCAN+rVV10": 0.0, "RPBE": 0.0}, {"member": "MoF5", "note": "Any metal from the precursor by itself grows at this compound face's rates, though it would soon cover the face, so such growth may be false. That rate is an upper bound, and the pressure can be several powers of ten off, so any etching, onset or end of growth there is unsure."}, {"member": "MoF6", "note": "With shared crowding, 225 K. The model keeps such atoms on top, for another dose to remove, so a real film may be less pure, or that solid. That rate is an upper bound, and the pressure can be several powers of ten off, so any etching, onset or end of growth there is unsure. Near or below the simulated amounts of F*, DFT's layers rebuild the face or react, so their saturation is unsure, and a real face may go on reacting."}, {"member": "MoH2Cp2", "note": "As the precursor lands, a ligand already lets go of much of its hold on the metal, so its binding includes that, and its first barriers aren't those of the whole molecule. Whether a search finds such a form is partly chance, and can make similar precursors' binding differ by over 2 eV. The precursor's carbon has no sink in the model's main runs, so any that stays shuts the face, and limits the growth by assumption. A lack of deposition by the precursor alone, or a window's upper end, is therefore no sign that it's stable. In the other limit, if its carbon can also become graphite with no barrier, which may be too easy, the precursor alone first goes on depositing at 575 °C in rev-vdW-DF2.", "rev-vdW-DF2": 0.0, "r²SCAN+rVV10": 0.0, "optB88-vdW": 0.0, "RPBE": 0.0}, {"member": "MoI4", "note": "With shared crowding, 0 K. Any metal from the precursor by itself grows at this compound face's rates, though it would soon cover the face, so such growth may be false. MoI3 leaves as fast as its vapour pressure in the model allows at 400 to 475 °C in rev-vdW-DF2; 425 to 575 °C in r²SCAN+rVV10; 425 to 500 °C in optB88-vdW. That rate is an upper bound, and the pressure can be several powers of ten off, so any etching, onset or end of growth there is unsure. In rev-vdW-DF2 MoI4's dose is over 10,000 times its vapour pressure at 50 to 75 °C, so it would probably just condense there. The model doesn't let it, so any growth there may be false."}, {"member": "MoO2Br2", "note": "MoO2Br or SiO leaves as fast as its vapour pressure in the model allows at 550 to 650 °C in rev-vdW-DF2; 500 and 550 to 650 °C in optB88-vdW; 425 to 550 °C in RPBE. That rate is an upper bound, and the pressure can be several powers of ten off, so any etching, onset or end of growth there is unsure.", "rev-vdW-DF2": 0.0, "r²SCAN+rVV10": 0.0, "optB88-vdW": 0.0, "RPBE": 0.0}, {"member": "MoO2Cl2", "note": "That rate is an upper bound, and the pressure can be several powers of ten off, so any etching, onset or end of growth there is unsure.", "rev-vdW-DF2": 0.0, "r²SCAN+rVV10": 0.0, "optB88-vdW": 0.0, "RPBE": 0.0}, {"member": "MoOCl4", "note": "With shared crowding, 0 K. At 400 °C rev-vdW-DF2 favours solid MoO2 after MoOCl4, by 0.55 eV an atom; and SiO2 after SiH2I2, by 1.23 eV an atom. The model keeps such atoms on top, for another dose to remove, so a real film may be less pure, or that solid. MoOCl3 or SiO leaves as fast as its vapour pressure in the model allows at 550 to 650 °C in rev-vdW-DF2; 50 and 550 to 650 °C in optB88-vdW; 425 to 500 °C in RPBE. That rate is an upper bound, and the pressure can be several powers of ten off, so any etching, onset or end of growth there is unsure.", "rev-vdW-DF2": 50.0, "r²SCAN+rVV10": 0.0, "optB88-vdW": 50.0, "RPBE": 0.0}]}]}